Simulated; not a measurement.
{"material": "P6₃/mmc Ru(0001) on P4₂/nmc ZrO₂(101)", "family": "metals on semiconductors and insulators", "design": {"substrate": "ZrO2 P4_2/nmc", "film": "Ru", "fit": 1}, "method": "One abrupt interface between two stoichiometric slabs in vacuum, at 0 K, with the film strained to the substrate. Indices are on the axes of each space group's standard setting. Each crystal was relaxed beforehand in r²SCAN+rVV10 in VASP. The learned potential PET-MAD ranked its faces and endings, and with D3 chose the arrangement, and but for magnetic metals and some other magnets set the film's thinning and inner displacements and each slab's far face, which DFT holds as they are. r²SCAN+rVV10 in our DFT code (PAW, 480 eV, dipole correction) relaxed up to 6 Å on each side of the interface, and the same atoms of each slab alone, for up to three pairs of endings. The values are those of the pair with the highest work of separation less the cost of its two cuts, which is the potential's less what the bare slabs gain in DFT. Band edges are those of the unstrained bulk crystals in HSE06, plus any spin–orbit shift from r²SCAN in VASP, lined up by the atoms' potentials in each slab's middle, and followed to the interface along any field there.", "check_against_measurements": {"summary": "The barriers were compared with published measurements on 249 pairs, whatever face was measured and with a pair's two barriers related by its measured gap, and were 0.45 eV off for electrons and 0.53 for holes (root mean square), with the largest misses on wide gaps. Their differences between two substrates under one metal beat predicting none, though for electrons only narrowly without the gaps of over 5 eV, but those between two metals on one substrate didn't: they were 0.44 eV off against 0.38, though 70% of those measured at 0.2 eV or more had the right sign. The works were compared with those of 62 pairs, mostly from liquid drops on ceramics or glass and then raised by 28% (the median by which the solid metals' calculated surface energies exceed their liquids' measured surface tensions), and were 0.76 J/m² too high on average, most of all on nitrides, SiC and diamond, and their differences were worse than predicting none (1.04 against 0.54 J/m²). The dipole is unchecked. Where two metals' barriers were calculated to differ by 0.65 eV or more, the measured difference was typically a third of that, so a ranking of metals is the calculation's, and may not hold in real contacts. The 25 electron barriers that were calculated at 0.6 eV or less, with 1.5 eV or more for holes, were 0.5 eV too low on average. About a fifth of the library was added after this comparison: most of its magnets, ordered alloys and semimetals, every crystal of over 24 atoms, and those with Pr, Nd or a noble gas. Eleven electron barriers with those metals, seven of them Cr's, were then 0.77 eV off, or 0.43 without Cr on BN, which was 2.2 eV too low. Three more were stopped unfinished.", "properties": {"electron barrier": {"bar": "missed, with an error in a change of substrate of 0.63 eV, against a bar of 0.40 and 1.31 for predicting no change", "least_change_taken_as_resolved": "0.65 eV"}, "hole barrier": {"bar": "missed, with an error in a change of substrate of 0.80 eV, against a bar of 0.40 and 1.71 for predicting no change", "least_change_taken_as_resolved": "0.8 eV"}}, "failed": {"a barrier's change between two metals on one substrate": "an error of 0.44 eV, against a bar of 0.40 and 0.38 for predicting no change", "work of separation": "an error in a change of 1.04 J/m², against a bar of 0.45 and 0.54 for predicting no change"}}, "known_limit": "Against measurements of liquid metals on crystals with a gap, this method's works of separation did worse than predicting no change. They are those of ideal, clean faces, and can be many times the measured ones, above all on diamond, SiC and nitrides.", "warnings": ["Nothing tests how far the two crystals would react in time, or whether this interface could be grown. Other faces, endings or oxygen contents can give very different values."], "substrate": {"formula": "ZrO2", "space_group": "P4_2/nmc", "lattice_lengths_A": [3.596, 3.596, 5.201], "face": "(101)", "cells_in_the_ending": 1, "outer_planes_before_relaxing": "O₂, Zr₂ at 0.9 Å, O₂ at 1.6 Å, O₂ at 3.1 Å", "on_the_relaxed_bare_face": "each element's outermost atom lies at a depth of 0.0 Å for O and 0.8 Å for Zr", "hse06_gap_eV": 5.69, "r2scan_rvv10_gap_without_spin_orbit_coupling_eV": 4.58, "spin_orbit_coupling_included": true, "bare_ionisation_energy_eV": 8.26, "bare_electron_affinity_eV": 2.57}, "film": {"formula": "Ru", "space_group": "P6_3/mmc", "lattice_lengths_A": [2.699, 2.699, 4.267], "face": "(0001)", "cells_in_the_ending": 1, "outer_planes_before_relaxing": "Ru, Ru at 2.1 Å", "note": "The lattice lengths are the unstrained crystal's, and the bare levels the strained film's.", "bare_work_function_eV": 5.08}, "fit": "7 cells of Ru(0001) on 2 of ZrO₂(101), with [1-540] along [010], in 45.5 Å² and 126 atoms; the film is strained by +2.2% and +0.7% in the plane and −0.6% along its normal", "values": {"electron_barrier_eV": 1.9, "hole_barrier_eV": 3.79, "work_of_separation_J_per_m2": 1.65, "shortest_distance_across_A": 2.09, "interface_dipole_eV": 0.6}, "standard_errors": {}, "definitions": {"electron_barrier_eV": "The substrate's conduction edge less the Fermi level.", "hole_barrier_eV": "The Fermi level less the substrate's valence edge.", "work_of_separation_J_per_m2": "The energy to part the interface into two relaxed slabs, with the film still strained.", "shortest_distance_across_A": "The shortest distance between an atom of the substrate and one of the film.", "interface_dipole_eV": "How far joining raises the film's levels against the substrate's, from where a common vacuum level puts them."}, "search": ["the learned potential PET-MAD, with D3's dispersion, relaxed 32 placings, and has a work of separation of 1.77 J/m² for this one", "ZrO₂ ends, before relaxing and in one cell of its face, in O₂, Zr₂ at 0.9 Å, O₂ at 1.6 Å, O₂ at 3.1 Å", "Ru ends, before relaxing and in one cell of its face, in Ru, Ru at 2.1 Å"], "other_endings": [], "bonding": "shortest distance across 2.09 Å (Ru–O, the film's atom first); contacts within 1.17 times their covalent radii and 0.7 Å of both atoms' shortest: Ru–O 11.0 per nm² at 2.09–2.29 Å, Ru–Zr 8.8 per nm² at 2.80–3.61 Å", "structure": {"cell_A": [[-7.192, 0.0, 0.0], [-3.596, -6.323, 0.0], [0.0, 0.0, 44.8]], "symbols": "O O Zr Zr O O O O Zr Zr O O O O Zr Zr O O O O Zr Zr O O O O Zr Zr O O O O Zr Zr O O O O Zr Zr O O O O Zr Zr O O O O Zr Zr O O O O Zr Zr O O O O Zr Zr O O O O Zr Zr O O O O Zr Zr O O O O Zr Zr O O Ru Ru Ru Ru Ru Ru Ru Ru Ru Ru Ru Ru Ru Ru Ru Ru Ru Ru Ru Ru Ru Ru Ru Ru Ru Ru Ru Ru Ru Ru Ru Ru Ru Ru Ru Ru Ru Ru Ru Ru Ru Ru", "substrate_atoms": 84, "positions_from_the_learned_potential_A": [[-5.41, -0.57, 6.52], [-7.19, -4.06, 6.74], [-7.17, -1.75, 7.47], [-5.4, -5.01, 7.35], [-5.39, -2.62, 8.04], [-7.2, -6.21, 8.3], [-5.4, -4.79, 9.44], [-7.19, -2.03, 9.7], [-7.19, -6.03, 10.35], [-5.39, -2.91, 10.3], [-5.39, -0.58, 10.92], [-7.19, -4.15, 11.2], [-5.39, -2.71, 12.39], [-7.19, -6.3, 12.68], [-7.19, -4.0, 13.27], [-5.39, -0.83, 13.27], [-5.39, -4.85, 13.86], [-7.19, -2.12, 14.16], [-5.39, -0.67, 15.34], [-7.19, -4.26, 15.64], [-7.19, -1.95, 16.23], [-5.39, -5.11, 16.23], [-5.39, -2.81, 16.82], [-7.19, -0.07, 17.12], [-5.39, -4.95, 18.3], [-7.19, -2.21, 18.6], [-7.19, -6.23, 19.19], [-5.39, -3.07, 19.19], [-5.39, -0.76, 19.78], [-7.19, -4.35, 20.07], [-5.44, -2.91, 21.28], [-7.19, -0.16, 21.56], [-7.19, -4.19, 22.14], [-5.39, -1.02, 22.12], [-5.36, -5.03, 22.77], [-7.2, -2.27, 23.05], [-5.21, -0.86, 24.21], [-7.2, -4.54, 24.44], [-7.21, -2.12, 25.08], [-5.37, -5.24, 25.09], [-5.49, -3.08, 25.65], [-7.11, -0.2, 25.75], [-1.82, -0.57, 6.52], [-3.59, -4.06, 6.74], [-3.58, -1.75, 7.47], [-8.99, -5.01, 7.35], [-1.79, -2.62, 8.04], [-3.6, -6.21, 8.3], [-8.99, -4.79, 9.44], [-3.59, -2.03, 9.7], [-3.59, -6.03, 10.35], [-1.8, -2.91, 10.3], [-1.8, -0.58, 10.92], [-3.6, -4.15, 11.2], [-1.8, -2.71, 12.39], [-3.6, -6.3, 12.68], [-3.6, -4.0, 13.27], [-1.8, -0.83, 13.27], [-8.99, -4.85, 13.86], [-3.6, -2.12, 14.16], [-1.8, -0.67, 15.34], [-3.6, -4.26, 15.64], [-3.6, -1.95, 16.23], [-8.99, -5.11, 16.23], [-1.8, -2.81, 16.82], [-3.6, -0.07, 17.12], [-8.99, -4.95, 18.3], [-3.6, -2.21, 18.6], [-3.6, -6.23, 19.19], [-1.8, -3.07, 19.19], [-1.8, -0.76, 19.78], [-3.6, -4.35, 20.07], [-1.76, -2.91, 21.27], [-3.6, -0.11, 21.59], [-3.6, -4.19, 22.1], [-1.81, -1.02, 22.13], [-9.03, -5.03, 22.79], [-3.59, -2.31, 22.95], [-1.96, -0.83, 24.22], [-3.6, -4.3, 24.53], [-3.61, -2.12, 25.01], [-9.03, -5.26, 25.07], [-1.77, -2.98, 25.66], [-3.62, -0.23, 26.24], [-7.2, -2.18, 38.28], [-6.69, -0.68, 36.24], [-7.2, -2.18, 34.1], [-6.7, -0.69, 32.01], [-7.21, -2.19, 29.8], [-6.75, -0.6, 27.79], [-6.69, -4.89, 38.28], [-6.18, -3.39, 36.24], [-6.69, -4.89, 34.1], [-6.2, -3.39, 32.01], [-6.68, -4.85, 29.87], [-6.09, -3.36, 27.73], [-4.63, -3.08, 38.28], [-4.13, -1.58, 36.24], [-4.64, -3.09, 34.1], [-4.13, -1.59, 32.0], [-4.66, -3.09, 29.88], [-4.1, -1.54, 27.9], [-4.12, -5.79, 38.28], [-3.61, -4.29, 36.24], [-4.12, -5.8, 34.1], [-3.61, -4.29, 32.02], [-4.14, -5.8, 29.87], [-3.63, -4.29, 27.87], [-9.26, -3.99, 38.28], [-1.56, -2.49, 36.24], [-9.26, -3.99, 34.1], [-1.55, -2.49, 32.01], [-9.25, -3.99, 29.86], [-1.6, -2.57, 27.77], [-5.15, -0.37, 38.28], [-8.23, -5.2, 36.24], [-5.15, -0.38, 34.1], [-8.24, -5.19, 32.0], [-5.19, -0.38, 29.9], [-8.26, -5.23, 27.84], [-2.58, -1.28, 38.28], [-5.67, -6.1, 36.24], [-2.58, -1.28, 34.1], [-5.67, -6.1, 32.0], [-2.55, -1.31, 29.89], [-5.72, -6.08, 27.83]], "relaxed_positions_A": [[-5.41, -0.57, 6.52], [-7.19, -4.06, 6.74], [-7.17, -1.75, 7.47], [-5.4, -5.01, 7.35], [-5.39, -2.62, 8.04], [-7.2, -6.21, 8.3], [-5.4, -4.79, 9.44], [-7.19, -2.03, 9.7], [-7.19, -6.03, 10.35], [-5.39, -2.91, 10.3], [-5.39, -0.58, 10.92], [-7.19, -4.15, 11.2], [-5.39, -2.71, 12.39], [-7.19, -6.3, 12.68], [-7.19, -4.0, 13.27], [-5.39, -0.83, 13.27], [-5.39, -4.85, 13.86], [-7.19, -2.12, 14.16], [-5.39, -0.67, 15.34], [-7.19, -4.26, 15.64], [-7.19, -1.95, 16.23], [-5.39, -5.11, 16.23], [-5.39, -2.81, 16.82], [-7.19, -0.07, 17.12], [-5.39, -4.95, 18.3], [-7.19, -2.21, 18.6], [-7.19, -6.23, 19.19], [-5.39, -3.07, 19.19], [-5.39, -0.76, 19.78], [-7.19, -4.35, 20.07], [-5.41, -2.89, 21.25], [-7.21, -0.19, 21.55], [-7.21, -4.21, 22.15], [-5.38, -1.01, 22.17], [-5.38, -5.02, 22.78], [-7.16, -2.31, 23.05], [-5.25, -0.84, 24.27], [-7.26, -4.57, 24.49], [-7.22, -2.13, 25.08], [-5.4, -5.28, 25.12], [-5.5, -3.1, 25.67], [-7.15, -0.26, 25.87], [-1.82, -0.57, 6.52], [-3.59, -4.06, 6.74], [-3.58, -1.75, 7.47], [-8.99, -5.01, 7.35], [-1.79, -2.62, 8.04], [-3.6, -6.21, 8.3], [-8.99, -4.79, 9.44], [-3.59, -2.03, 9.7], [-3.59, -6.03, 10.35], [-1.8, -2.91, 10.3], [-1.8, -0.58, 10.92], [-3.6, -4.15, 11.2], [-1.8, -2.71, 12.39], [-3.6, -6.3, 12.68], [-3.6, -4.0, 13.27], [-1.8, -0.83, 13.27], [-8.99, -4.85, 13.86], [-3.6, -2.12, 14.16], [-1.8, -0.67, 15.34], [-3.6, -4.26, 15.64], [-3.6, -1.95, 16.23], [-8.99, -5.11, 16.23], [-1.8, -2.81, 16.82], [-3.6, -0.07, 17.12], [-8.99, -4.95, 18.3], [-3.6, -2.21, 18.6], [-3.6, -6.23, 19.19], [-1.8, -3.07, 19.19], [-1.8, -0.76, 19.78], [-3.6, -4.35, 20.07], [-1.77, -2.9, 21.26], [-3.58, -0.15, 21.56], [-3.6, -4.2, 22.12], [-1.8, -1.03, 22.13], [-9.02, -5.07, 22.65], [-3.61, -2.32, 22.99], [-1.87, -0.86, 24.2], [-3.57, -4.38, 24.57], [-3.62, -2.14, 25.04], [-9.04, -5.29, 25.27], [-1.79, -2.93, 25.74], [-3.44, -0.36, 26.19], [-7.26, -2.13, 38.37], [-6.75, -0.63, 36.34], [-7.26, -2.13, 34.2], [-6.77, -0.64, 32.07], [-7.27, -2.14, 29.91], [-6.8, -0.55, 27.91], [-6.75, -4.84, 38.37], [-6.24, -3.34, 36.34], [-6.75, -4.84, 34.2], [-6.25, -3.32, 32.07], [-6.74, -4.82, 29.98], [-6.17, -3.34, 27.85], [-4.69, -3.03, 38.37], [-4.18, -1.53, 36.34], [-4.69, -3.04, 34.2], [-4.18, -1.53, 32.07], [-4.71, -3.03, 29.96], [-4.15, -1.48, 27.97], [-4.18, -5.74, 38.37], [-3.67, -4.24, 36.34], [-4.18, -5.75, 34.2], [-3.68, -4.24, 32.07], [-4.2, -5.73, 29.96], [-3.69, -4.25, 27.97], [-9.32, -3.94, 38.37], [-1.62, -2.44, 36.34], [-9.32, -3.94, 34.2], [-1.6, -2.44, 32.07], [-9.32, -3.95, 29.97], [-1.66, -2.53, 27.89], [-5.21, -0.32, 38.37], [-8.29, -5.14, 36.34], [-5.21, -0.33, 34.2], [-8.3, -5.14, 32.08], [-5.22, -0.32, 29.99], [-8.35, -5.13, 27.99], [-2.64, -1.23, 38.37], [-5.73, -6.05, 36.34], [-2.64, -1.23, 34.2], [-5.73, -6.05, 32.07], [-2.64, -1.25, 29.98], [-5.8, -6.03, 27.93]], "largest_force_eV_per_A": 0.077}, "run_times": ["structure search with the learned potential PET-MAD and D3 (126 atoms): 278 s on 16 vCPUs (AMD EPYC).", "r²SCAN+rVV10 potentials and edges of a bulk crystal in our DFT code (6 atoms): 4 s on 16 vCPUs (AMD EPYC).", "HSE06 band edges of a bulk crystal in our DFT code (6 atoms): 6 s on 16 vCPUs (AMD EPYC).", "r²SCAN+rVV10 relaxation of a slab in our DFT code, 3 runs (42 to 126 atoms): 64 to 1,180 s each on 16 vCPUs (AMD EPYC).", "r²SCAN+rVV10 single point of a slab in our DFT code (126 atoms): 141 s on 60 vCPUs (AMD EPYC).", "r²SCAN+rVV10 single point of a slab in our DFT code, 2 runs (42 to 84 atoms): 71 to 182 s each on 16 vCPUs (AMD EPYC)."]}